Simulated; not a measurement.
{"formula": "SnTa3Se6", "space_group": "P6_3/mcm", "property": "orbital make-up of the electronic states", "method": {"name": "r²SCAN, with Löwdin's projections of the states", "program": "our DFT code", "known_error": "In our tests on 61 crystals, our DFT code and VASP agreed within 0.05 eV on a centre and 1 point on a share nine times in ten, but another choice of orbitals often changes a share by 10 to 60% of itself, and typically moves a centre by 0.1 eV, or by 0.3 for an early metal's d and 0.7 for a metal's p."}, "notes": ["Our DFT code projects the states on free atoms' orbitals, made orthogonal by Löwdin's method, and our own script averages over energy, so counts and shares are approximate.", "A shell's centre is the mean energy of the middle 80% of its filled states, over all its element's atoms, and its marks are the means around their 10% and 90% points. Its count includes its share of the bonds, so a formally empty shell has one too.", "Energies are from the Fermi level, and states are counted down to −17 eV. A shell may have gaps between its marks, so its centre is a mean and needn't be a level. Weight in a distant band can pull a mark far out, and the centre too.", "Densities of states are of both spins, and are converged to about 5%, except beside narrow peaks and in dips. Those at the Fermi level are averaged over about 0.1 eV, so beside a steep edge they take in its tail.", "The rest of the states lies in shells that aren't named, such as most elements' outer s, or in no orbital, as between the atoms. Most metals' empty p shells aren't projected on, so their neighbours' counts and shares take in part of that weight.", "These states are calculated without spin–orbit coupling, which would split Se 4p, Sn 5p and Ta 5d."], "structure": {"cell": {"a": 6.034, "c": 15.178}, "sites": [["Sn", "2b", 0, 0, 0], ["Ta", "2a", 0, 0, 0.25], ["Ta", "4c", "1/3", "2/3", 0.25], ["Se", "12k", 0.3368, 0, 0.1412]], "relaxed_in": "r²SCAN", "starting_structure": "a guess, made by putting other elements into another crystal's structure, and relaxing or resizing it with learned potentials"}, "values": {"filled_shells": {"Sn 5s": {"electrons_per_atom": 1.9, "centre_eV": -6.28, "lower_mark_eV": -9.3, "upper_mark_eV": -1.7}, "Sn 5p": {"electrons_per_atom": 1.7, "centre_eV": null, "lower_mark_eV": null, "upper_mark_eV": -1.2}, "Ta 5d": {"electrons_per_atom": 4.0, "centre_eV": -2.79, "lower_mark_eV": null, "upper_mark_eV": -0.3}, "Se 4p": {"electrons_per_atom": 4.4, "centre_eV": -3.67, "lower_mark_eV": -5.9, "upper_mark_eV": -1.8}}, "states_at_the_fermi_level_per_eV_per_atom": 0.3, "mean_states_per_eV_per_atom_in_ranges_from_the_fermi_level": {"−1.5 to 0 eV": 0.4, "−0.3 to 0 eV": 0.42, "0 to 0.3 eV": 0.23, "0 to 1.5 eV": 0.12}, "shares_at_the_fermi_level_percent": {"Ta 5d": 76, "Se 4p": 14, "Sn 5p": 4, "the rest": 5}, "states_at_the_fermi_level_per_eV_per_atom_of_its_element": {"Sn 5s": 0.011, "Sn 5p": 0.13, "Ta 5d": 0.76, "Se 4p": 0.072}}, "ground_state": {"method": "r²SCAN", "program": "our DFT code", "energy_above_hull_meV_per_atom": 7, "magnetic_order": "none"}, "notes_on_the_results": {"notes": ["Part of Sn 5p lies far down, among the s bands, which pull its lower mark down to −13.4 eV, and can pull its centre too, which comes out at −4.98 eV, so neither is given as a value.", "Part of Ta 5d lies far down, among the s bands, which pull its lower mark down to −8.6 eV, so that isn't given as a value.", "Within 1.5 eV of the Fermi level the density of states, per eV and atom and averaged over about 0.1 eV, is highest (0.81) at −0.45 eV. It stays above half of that from −0.78 to −0.12 eV. Unaveraged, it is under 0.002, as in a gap or a very light band, from about +0.64 to +0.99 eV."]}, "run_times": {"this_property": ["Our DFT code, r²SCAN single point with density of states (20 atoms, 147 k-points, 845-point k-mesh for the density of states): 57 s on 16 vCPUs (Intel Xeon)."]}}